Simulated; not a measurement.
{"formula": "ScCmO3", "space_group": "Pnma", "property": "Bader charges", "method": {"name": "r²SCAN, with Bader's analysis of the density", "program": "our DFT code", "known_error": "In our tests on over 100 crystals, our DFT code's and VASP's mean charges of an element differed by 0.01 e in the median, and by about 0.3 e at most, in perchlorates, where our DFT code's match a calculation with all the electrons."}, "notes": ["A Bader charge is not an oxidation state: in a salt it's usually smaller, and in an alloy it also counts how the atoms share the space.", "Our own script averages the atoms' charges, and gives any maximum of the density on a bond between two like atoms of a non-metal or metalloid to those atoms.", "The values leave out spin–orbit coupling.", "The remaining notes are on the crystal's structure and ground state.", "Nearly all the compounds of Cm from which the hull is built are copies of like elements' compounds, so a missing competing phase is likelier than usual.", "The gap in r²SCAN is typically 20 to 30% too narrow, by our tests.", "With spin–orbit coupling a gap in r²SCAN is usually too narrow, so it needn't be nearer the real one than the gap without.", "r²SCAN can choose the wrong magnetic order, or give one to a crystal that really has none."], "structure": {"cell": {"a": 5.784, "b": 8.006, "c": 5.545}, "sites": [["Sc", "4a", 0, 0, 0], ["Cm", "4c", 0.0568, 0.25, 0.4832], ["O", "4c", 0.457, 0.25, 0.6143], ["O", "8d", 0.1982, 0.56, 0.6965]], "relaxed_in": "r²SCAN", "starting_structure": "a guess, made by putting other elements into another crystal's structure, with its cell estimated from like compounds, by learned potentials and a fit to DFT's volumes"}, "values": {"mean_charges_e": {"Sc": 2.07, "Cm": 2.09, "O": -1.39}, "mean_basin_volumes_Å3": {"Sc": 8.1, "Cm": 16.9, "O": 13.1}}, "ground_state": {"method": "r²SCAN", "program": "our DFT code", "energy_above_hull_meV_per_atom": 0, "magnetic_order": "antiferromagnetic"}, "run_times": {"this_property": ["Our DFT code, r²SCAN single point with Bader charges (20 atoms, 150 k-points, spin-polarised): 44 s on 16 vCPUs (Intel Xeon)."]}}